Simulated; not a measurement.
{"formula": "Cs2CeP2S7", "space_group": "C2", "property": "relaxed structure and formation energy", "method": {"name": "r²SCAN+rVV10", "program": "dft", "known_error": "On compounds with a large volume per atom in our tests, it missed measured formation enthalpies by 0.06 eV per atom and volumes by 1.7% on average. Its competing phases and elements may have used any of our builds. Put on one zero, their energies agreed within 0.13 meV per atom in nine of ten, but about one magnetic run in fifty ended in another state."}, "notes": ["The hull is built from a list of measured and predicted phases of these elements, in the same method. Most of those were relaxed by a learned potential and then loosely by DFT, which in a few left the potential's cell as it was.", "A label such as Cs1 counts that element's sites, in the structure's order.", "The formation energy is relative to bcc Cs, fcc Ce, black P (measured enthalpies usually start from red P or else from white P, which lies higher) and orthorhombic S₈.", "Our list of phases has no other structure of this formula, so none was compared.", "r²SCAN leaves the 4f electron of trivalent Ce at the Fermi level, which can make an insulator a metal. A partly filled 4f shell has several states in r²SCAN, and a calculation can end in one that is up to 0.1 eV per atom above the lowest.", "r²SCAN+rVV10 can choose the wrong magnetic order, or give one to a crystal that really has none.", "The moment on Ce is the spin alone, without the orbital moment, which opposes the spin and is usually larger."], "caution": "Some of these results are doubtful; see the notes after them.", "values": {"formation_energy_eV_per_atom": -1.243, "energy_above_hull_meV_per_atom": 3, "cohesive_energy_eV_per_atom": 4.12, "band_gap_eV": 0.95, "gap_is_direct": true, "least_direct_gap_eV": 0.95, "density_g_per_cm3": 3.25, "volume_Å3_per_atom": 29.51, "magnetic_order": "ferromagnetic", "kind_of_order_is_decided_in_this_method": false, "net_moment_μB_per_formula_unit": 1.0, "dimensions_of_bonding": 3, "is_polar": true, "nearest_neighbours_Å": {"P–S": 2.01, "Ce–S": 2.9, "Cs–S": 3.4}, "neighbours": {"Cs1": "8 S at 3.44 to 3.70 Å", "Cs2": "10 S at 3.40 to 4.00 Å", "Ce": "8 S at 2.90 to 3.30 Å", "P1": "3 S (1 at 2.01, 1 at 2.03 and 1 at 2.04 Å) and 1 P at 2.22 Å", "P2": "4 S at 2.03 to 2.06 Å", "S1": "1 P at 2.01 Å, 1 Ce at 3.30 Å and 2 Cs at 3.44 and 3.45 Å", "S2, S3, S4, S5 and S6": "1 P at 2.03 to 2.05 Å, 1 Ce at 2.90 to 2.97 Å and 3 Cs at 3.46 to 4.00 Å", "S7": "1 P at 2.06 Å, 2 Ce at 3.02 and 3.09 Å and 1 Cs at 3.40 Å"}, "shortest_distances_of_other_pairs_Å": {"Ce–P": 3.48, "Cs–P": 3.8}, "lowest_mixture_of_other_formulas": [{"formula": "Cs3CeP2S8", "space_group": "P2_1/c", "share_of_atoms": 0.583, "formation_energy_eV_per_atom": -1.295, "structure_is_by_analogy": true}, {"formula": "CsCeP2S6", "space_group": "P2_1/c", "share_of_atoms": 0.417, "formation_energy_eV_per_atom": -1.179}], "energy_above_that_mixture_meV_per_atom": 3}, "structure": {"cell": {"a": 22.886, "b": 6.891, "c": 9.151, "beta": 101.02}, "sites": [["Cs", "4c", 0.0252, -0.0027, 0.2498], ["Cs", "4c", 0.1979, 1, 0.8659], ["Ce", "4c", 0.1567, 0.515, 0.4513], ["P", "4c", 0.0303, 0.4969, 0.6102], ["P", "4c", 0.2028, 0.9749, 0.2831], ["S", "4c", 0.023, 0.4968, 0.2393], ["S", "4c", 0.0803, 0.7407, 0.6051], ["S", "4c", 0.0818, 0.2585, 0.6006], ["S", "4c", 0.1576, 0.224, 0.2141], ["S", "4c", 0.1574, 0.7423, 0.1785], ["S", "4c", 0.214, 0.4925, 0.7636], ["S", "4c", 0.2123, 0.9237, 0.508]], "relaxed_in": "r²SCAN+rVV10", "before_relaxation": {"source": "a guess, made by putting other elements into another crystal's structure, and relaxing or resizing it with learned potentials", "space_group": "C2", "cell": {"a": 23.358, "b": 6.976, "c": 9.543, "beta": 94.48}, "sites": [["Cs", "4c", 0.0371, 0, 0.2683], ["Cs", "4c", 0.1962, 0.9918, 0.8679], ["Ce", "4c", 0.1594, 0.5164, 0.4624], ["P", "4c", 0.0254, 0.5009, 0.6036], ["P", "4c", 0.212, 0.972, 0.2966], ["S", "4c", 0.0336, 0.4996, 0.2553], ["S", "4c", 0.0752, 0.7398, 0.6012], ["S", "4c", 0.077, 0.2675, 0.5977], ["S", "4c", 0.1703, 0.2195, 0.2377], ["S", "4c", 0.1704, 0.7432, 0.2017], ["S", "4c", 0.2058, 0.4868, 0.7572], ["S", "4c", 0.2146, 0.918, 0.5089]]}}, "notes_on_the_results": {"notes": ["DFT reaches this structure both by itself and after a learned potential has taken the relaxation's first steps. No distortion of lower symmetry was looked for, except any that an order of spins or orbitals brings, so the crystal may be unstable against one.", "The lowest orders that were compared lie within 1 meV per magnetic atom of each other, so in this method the crystal would order only below about 10 K, if at all, unless other pairs of spins couple more strongly.", "Through its 8 S, Ce shares edges with 3 P, and corners with 2 Ce and 2 P. Through its 3 S, P1 shares an edge with 1 Ce, and a corner with 1 Ce. Through its 4 S, P2 shares edges with 2 Ce, and a corner with 1 Ce. That count leaves out Cs.", "The magnetic order is undecided, since the lowest states are too close to rank with confidence.", "The band gap is direct, at the zone-boundary point k = (1, 0, −0.5). Both edges of the gap belong to the majority spin. The valence bands are as high at the zone-boundary point k = (1, 0, 0), to within 0.01 eV. Here k is in the reciprocal axes of the conventional cell.", "Beside the open 4f shell of trivalent Ce, the gap in r²SCAN+rVV10 usually opens at the 4f levels, and one of this size was typically a third of HSE06's in our tests."]}, "run_times": {"relaxation_and_ground_state": ["The learned potential PET-MAD, first guess at the structure, which DFT may not use (24 atoms): 14 s on 4 vCPUs (AMD EPYC).", "r²SCAN+rVV10 single point, 21 runs (spin-polarised): from 1.9 min (24 atoms, 24 k-points, light settings) to 44 min (48 atoms, 36 k-points) on 16 vCPUs, summing to 3.1 h.", "r²SCAN+rVV10 relaxation, with its SCF unconverged, 2 runs (24 atoms, spin-polarised): 6.8 min (15 k-points) and 7.9 min (24 k-points) on 16 vCPUs (Intel Xeon).", "r²SCAN+rVV10 relaxation (24 atoms, 24 k-points, spin-polarised, 14 steps): 42 min on 32 vCPUs (Intel Xeon).", "r²SCAN+rVV10 relaxation, 3 runs (24 atoms, spin-polarised): from 8.9 min (15 k-points, 2 steps) to 44 min (15 k-points, 12 steps) on 16 vCPUs (Intel Xeon), summing to 64 min.", "r²SCAN+rVV10 single point, 9 runs: from 18 s (24 atoms, 25 k-points, light settings) to 5.3 min (48 atoms, 36 k-points, spin-polarised) on 16 vCPUs, summing to 20 min.", "r²SCAN+rVV10 relaxation, 4 runs (spin-polarised): from 94 s (24 atoms, 15 k-points, 6 steps) to 4.8 min (48 atoms, 18 k-points, 7 steps) on 16 vCPUs (Intel Xeon), summing to 10 min.", "r²SCAN+rVV10 single point with band energies, 2 runs (24 atoms, 72 k-points, spin-polarised): 15 min (bands at 48 k-points) and 24 min (bands at 78 k-points) on 16 vCPUs (Intel Xeon).", "Together these used 112 vCPU-hours."]}}